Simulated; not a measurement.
{"formula": "GeIr2Se5", "space_group": "P2/m", "property": "Bader charges", "method": {"name": "r²SCAN+rVV10, with Bader's analysis of the density", "program": "our DFT code", "known_error": "In our tests on over 100 crystals, our DFT code's and VASP's mean charges of an element differed by 0.01 e in the median, and by about 0.3 e at most, in perchlorates, where our DFT code's match a calculation with all the electrons."}, "notes": ["Sites are numbered by element in the order of the structure's list, and are given only where an element's atoms differ by 0.05 e or more.", "A Bader charge is not an oxidation state: in a salt it's usually smaller, and in an alloy it also counts how the atoms share the space.", "Our own script averages the atoms' charges, and gives any maximum of the density on a bond between two like atoms of a non-metal or metalloid to those atoms.", "The values leave out spin–orbit coupling."], "caution": "The crystal's structure or ground state is in some doubt; see the notes after the results.", "values": {"mean_charges_e": {"Ge": 0.86, "Ir": 0.14, "Se": -0.23}, "charges_of_unlike_sites_e": {"Ir1": 0.05, "Ir2": 0.22, "Se1": -0.29, "Se2": -0.05, "Se3": -0.07, "Se4": -0.53, "Se5": -0.19}, "mean_basin_volumes_Å3": {"Ge": 15.6, "Ir": 17.6, "Se": 24.0}}, "structure": {"cell": {"a": 7.665, "b": 3.703, "c": 12.342, "beta": 102.93}, "sites": [["Ge", "2m", 0.1674, 0, 0.3343], ["Ir", "2m", 0.2545, 0, 0.1553], ["Ir", "2n", 0.248, 0.5, 0.844], ["Se", "2m", 0.1626, 0, 0.7049], ["Se", "2m", 0.3357, 0, 0.9733], ["Se", "2n", 0.0459, 0.5, 0.1067], ["Se", "2n", 0.2415, 0.5, 0.4586], ["Se", "2n", 0.4719, 0.5, 0.2308]], "relaxed_in": "r²SCAN+rVV10", "starting_structure": "a guess, made by putting other elements into another crystal's structure, and relaxing or resizing it with learned potentials"}, "ground_state": {"method": "r²SCAN+rVV10", "program": "our DFT code", "energy_above_hull_meV_per_atom": 0, "magnetic_order": "none"}, "notes_on_the_results": {"notes": ["The remaining notes are on the crystal's structure and ground state.", "At its size, the gap in r²SCAN+rVV10 is typically 20 to 40% too narrow, by our tests, and can be under half the real one."]}, "run_times": {"this_property": ["Our DFT code, r²SCAN+rVV10 single point with Bader charges (16 atoms, 120 k-points): 24 s on 16 vCPUs (AMD EPYC)."]}}